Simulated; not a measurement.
{"formula": "Na7BiO6", "space_group": "C2/m", "property": "band gap", "method": {"name": "HSE06, without phonons or spin–orbit coupling, but for the values that name the coupling", "program": "dft", "known_error": "In our tests on 150 semiconductors to which it gave 1 to 4 eV, HSE06 missed the measured gap by 0.3 eV on average, and was up to about 1 eV too narrow in ionic ones."}, "notes": ["The change that spin–orbit coupling makes to the gap is from HSE06 made self-consistent with it.", "Coordinates of k are in the reciprocal axes of the conventional cell."], "values": {"band_gap_eV": 2.76, "gap_type": "indirect, but nearly direct", "valence_top_at": "zone-boundary point k = (1, 0, 0)", "conduction_bottom_at": "Γ", "least_direct_gap_eV": 2.77, "least_direct_gap_at": "Γ", "band_gap_with_spin_orbit_eV": 2.77, "least_direct_gap_with_spin_orbit_eV": 2.79}, "structure": {"cell": {"a": 11.328, "b": 6.496, "c": 6.102, "beta": 120.94}, "sites": [["Na", "2a", 0, 0, 0], ["Na", "4i", 0.2344, 0, 0.9682], ["Na", "8j", 0.134, 0.2563, 0.5334], ["Bi", "2b", 0, 0.5, 0], ["O", "4i", 0.2986, 0, 0.6517], ["O", "8j", 0.0731, 0.2679, 0.8478]], "relaxed_in": "r²SCAN", "starting_structure": "a guess, made by putting other elements into another crystal's structure, and relaxing or resizing it with learned potentials"}, "ground_state": {"method": "r²SCAN", "program": "dft", "energy_above_hull_meV_per_atom": 15, "band_gap_eV": 1.75, "band_gap_with_spin_orbit_eV": 1.78, "magnetic_order": "none"}, "notes_on_the_results": {"notes": ["The remaining notes are on the crystal's structure and ground state.", "The crystal's relaxation began in space group P1 with 14 atoms in the primitive cell, and ended within 0.03 Å of the higher symmetry of space group C2/m."]}, "run_times": {"this_property": ["HSE06 single point with band energies, 2 runs (14 atoms): 15 s (3×3×3 k-mesh, bands at 1 k-point) and 30 s (60 k-points, bands at 6 k-points) on 16 vCPUs (Intel Xeon).", "HSE06+SOC single point with band energies (14 atoms, 3×3×3 k-mesh, bands at 1 k-point): 2.4 min on 16 vCPUs (Intel Xeon).", "Together these used 50 vCPU-minutes."]}}